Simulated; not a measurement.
{"title": "Diffusion of Sn through ordered TiAlN₂, as an interstitial", "series": ["Guests in ordered TiAlN₂, between the sites", "Sn in conducting nitrides, between the sites"], "method": "Plane-wave PAW DFT in our DFT code, in a neutral periodic cell of the ideal crystal, of fixed size, at 0 K, with no zero-point energy or spin–orbit coupling. The learned potential PET-OMat-S 1.0 proposed starting structures, and gives none of the values. r²SCAN relaxed them with quicker settings: a 2×2×2 k-mesh, a smearing of 0.2 eV, coarser grids, larger cores for a host's late metals, and plane waves that fade out around 390 eV. r²SCAN's energies are single points at those structures, on a 6×6×6 mesh (interpolated from a coarser one) with that cutoff at 510 eV and a search for lower electronic and magnetic states, and are extrapolated from a smearing of 0.1 eV to none. PBEsol, RPBE and optB86b-vdW gave single points on the coarse mesh, with spin only where r²SCAN has moments and with those structures stretched to each one's own lattice, and take r²SCAN's correction for the mesh.", "search": "The potential found 33 forms and tried 129 paths between them. r²SCAN then made 31 relaxations, screened the saddles that could matter by single points, and made 24 climbing-image elastic bands, from bent starts. No saddle's vibrations were calculated. The search lets the guest push out a host atom that stays near, but adds no other defect to the ideal crystal. This is diffusion through the perfect lattice, while in a real film grain boundaries are often much faster.", "definitions": "The migration barrier is the highest saddle of the lowest path found on which the guest can travel without end, over the defect's lowest form. The highest saddle over the guest's own element is the solution energy plus the barrier. The guest comes from white (β) Sn. A relaxation volume is by how much the defect would swell the crystal at a fixed shape (which the bulk modulus also assumes), and directions are on the conventional cell's three axes.", "known_errors": "Interstitials' barriers in compounds haven't been checked against measurements. In tests, a final mesh 1.6 times as dense moved 9 barriers by 0.01 eV on average (0.4% of their size, and 0.03 eV at most), and 21 vacancies' formation energies by 0.03 eV on average (1.4% of their size, and 0.13 eV at most). Cells of twice the size moved 14 barriers by 0.09 eV on average (3.0% of their size, and 0.39 eV at most), and 12 vacancies' formation energies by 0.07 eV on average (2.3% of their size, and 0.29 eV at most). VASP in our DFT code's place moved 7 barriers by 0.01 eV on average (0.3% of their size, and 0.02 eV at most), and 4 vacancies' formation energies by 0.01 eV on average (0.3% of their size, and 0.02 eV at most). The search can miss a lower path or form. Of 53 routes that a test searched again, twice as hard and with other potentials, 4 ended with a saddle or a resting form over 0.1 eV lower, and 2 with one that much higher, by up to 23% of the barrier. ", "doubts": ["Some of these results are doubtful; see the notes after them."], "host": {"name": "ordered TiAlN₂", "structure": "rock salt with its two metals in the γ-LiFeO₂ order, as a model of the random alloy", "space_group": "I4_1/amd (141)", "r²SCAN lattice constants, Å": [4.155, 4.155, 8.316], "r²SCAN bulk modulus, GPa": 278, "supercell": "128 sites, at least 11.75 Å from their images", "formation energy, eV per atom": {"r²SCAN": -1.56, "PBEsol": -1.51, "RPBE": -1.14, "optB86b-vdW": -1.54}, "r²SCAN mean Bader charges, e": {"Ti": 1.85, "Al": 2.54, "N": -2.19}}, "values": {"migration barrier, eV": {"r²SCAN": 1.83, "PBEsol": 1.81, "RPBE": 1.45, "optB86b-vdW": 1.63}, "solution energy, eV": {"r²SCAN": 14.62, "PBEsol": 14.0, "RPBE": 13.58, "optB86b-vdW": 14.0}, "highest saddle over the guest's own element, eV": {"r²SCAN": 16.44, "PBEsol": 15.81, "RPBE": 15.03, "optB86b-vdW": 15.63}, "directions": "That barrier is for travel in all three dimensions.", "with the guest never resting on a host atom's site": {"lowest such form over the lowest of all, eV": {"r²SCAN": 1.11, "PBEsol": 0.98, "RPBE": 0.83, "optB86b-vdW": 0.91}, "migration barrier from that form, eV": {"r²SCAN": 1.06, "PBEsol": 1.05, "RPBE": 0.93, "optB86b-vdW": 1.04}}, "agreement": "r²SCAN, PBEsol, RPBE and optB86b-vdW put the migration barrier from 1.45 to 1.83 eV, a spread of 21% of r²SCAN's value."}, "rates": {"about": "Each is log₁₀ of a rate in s⁻¹, as ν exp(−E/kT) with that functional's energy. ν is 2.6 THz, the frequency in a sine-shaped well of the limiting hop's r²SCAN height, length and mass. That leaves out the entropy and the number of equivalent hops, which can add two or more decades, and an error of 0.1 eV is 0.75 decades at 400 °C.", "one interstitial's passages over the highest saddle": {"100 °C": {"r²SCAN": -12.3, "PBEsol": -12.0, "RPBE": -7.2, "optB86b-vdW": -9.7}, "400 °C": {"r²SCAN": -1.3, "PBEsol": -1.1, "RPBE": 1.6, "optB86b-vdW": 0.2}, "800 °C": {"r²SCAN": 3.8, "PBEsol": 3.9, "RPBE": 5.6, "optB86b-vdW": 4.7}}}, "the lowest form, in r²SCAN": {"form": "The guest is on a site of Al, 0.03 Å from its centre. An atom of Al (3.4 Å from the guest) lies off the sites, 1.78 Å from an atom of N.", "guest's nearest atoms' distances, Å": {"N": [2.08, 2.1, 2.15, 2.16, 2.16, 2.18]}, "guest's Bader charge, e": 2.23, "guest's Bader volume, Å³": 9.6, "guest's moment, μB": 0.0, "relaxation volume, Å³": 29.5, "atoms around the guest (x y z from it, Å)": "N 0.01 0.00 -2.08; N 0.05 -0.11 2.10; N -2.15 0.00 -0.14; N 0.01 -2.16 0.09; N -0.01 2.16 0.10; N 2.17 0.01 -0.19; Al -2.10 -0.02 -2.13; Ti 0.01 2.10 -2.12; Ti 2.37 -0.25 1.82; Ti -2.11 -2.13 -0.02; Al 0.00 -2.16 2.08; Ti -2.16 -0.04 2.10; Ti 2.14 2.12 -0.04; Ti 2.15 -2.12 -0.02; Al 2.13 -0.01 -2.15; Ti -2.16 2.11 -0.09; Ti 0.00 -2.12 -2.16; Al -0.38 2.44 1.92; Al 1.05 1.05 3.09"}, "the highest saddle, in r²SCAN": {"on a hop in which": "the guest moves 1.85 Å, an atom of Al moves 1.34 Å and an atom of Al moves 1.34 Å", "guest's nearest atoms' distances, Å": {"N": [2.04, 2.04, 2.39], "Al": [2.24, 2.36], "Ti": [2.51, 2.51]}, "guest's Bader charge, e": -0.13, "guest's Bader volume, Å³": 16.4, "guest's moment, μB": 0.0, "relaxation volume, Å³": 36.5, "atoms around the guest (x y z from it, Å)": "N -0.28 1.25 -1.59; N -0.28 -1.73 1.06; Al -0.86 1.46 1.46; Al -0.54 -1.67 -1.58; N 1.99 0.89 0.98; Ti 1.90 -1.34 0.94; Ti 1.90 0.88 -1.40; N 1.89 -1.30 -1.39; Ti -2.36 0.82 -1.21; Ti -2.36 -1.22 0.82; N -2.59 0.94 1.04; N -2.44 -1.32 -1.41; N -0.33 3.06 0.76; N -0.28 0.89 3.05; Ti -0.30 -1.23 2.93; Al -0.30 3.05 -1.25"}, "path": {"about": "Energies here are r²SCAN's with the quicker settings, over form A, which is the lowest with the final ones. These hops can be repeated without end, and each round advances the guest by 2.55 Å along [1 -1 1] on average.", "forms": {"A": {"energy, eV": 0.0, "form": "The guest is on a site of Al, 0.03 Å from its centre. An atom of Al (3.4 Å from the guest) lies off the sites, 1.78 Å from an atom of N."}, "B": {"energy, eV": 1.1, "form": "The guest is on a site of Al, 0.39 Å from its centre. An atom of Al (2.3 Å from the guest) lies off the sites, 1.77 Å from an atom of N."}, "C": {"energy, eV": 0.31, "form": "The guest is on a site of Al, 0.05 Å from its centre. An atom of Al (4.6 Å from the guest) lies off the sites, 1.78 Å from an atom of N."}, "D": {"energy, eV": 0.36, "form": "The guest is on a site of Al, 0.05 Å from its centre. An atom of Al (4.6 Å from the guest) lies off the sites, 1.78 Å from an atom of N."}, "E": {"energy, eV": 0.13, "form": "The guest is on a site of Al, 0.0 Å from its centre. An atom of Al (3.5 Å from the guest) lies off the sites, 1.78 Å from an atom of N."}, "F": {"energy, eV": 0.98, "form": "The guest is on a site of Al, 0.13 Å from its centre. Empty or shared sites: N (2.0 Å from the guest), Al (4.0 Å from the guest). An atom of N (2.7 Å from the guest) lies off the sites, 1.85 Å from an atom of Al. An atom of Al (4.3 Å from the guest) lies off the sites, 1.74 Å from an atom of N. An atom of Al (4.3 Å from the guest) lies off the sites, 1.76 Å from an atom of N."}, "G": {"energy, eV": 0.18, "form": "The guest is on a site of Al, 0.04 Å from its centre. An atom of Al (3.5 Å from the guest) lies off the sites, 1.77 Å from an atom of N."}, "H": {"energy, eV": 1.1, "form": "The guest lies off the sites, 0.7 Å from the nearest. An atom of Al (2.2 Å from the guest) lies off the sites, 1.83 Å from an atom of N."}}, "hops": [{"from": "B", "to": "C", "in which": "an atom of Al moves 1.27 Å and an atom of Al moves 1.26 Å", "top, eV": 1.39}, {"from": "C", "to": "D", "in which": "an atom of Al moves 1.56 Å and an atom of Al moves 1.53 Å", "top, eV": 1.16}, {"from": "D", "to": "E", "in which": "an atom of Al moves 2.05 Å", "top, eV": 1.24}, {"from": "E", "to": "F", "in which": "an atom of Al moves 1.29 Å", "top, eV": 1.3}, {"from": "F", "to": "G", "in which": "an atom of Al moves 1.24 Å", "top, eV": 1.24}, {"from": "G", "to": "A", "in which": "an atom of Al moves 1.32 Å and an atom of Al moves 1.31 Å", "top, eV": 0.62}, {"from": "A", "to": "H", "in which": "an atom of Al moves 2.21 Å", "top, eV": 1.44}, {"from": "H", "to": "H", "in which": "the guest moves 1.85 Å, an atom of Al moves 1.34 Å and an atom of Al moves 1.34 Å", "top, eV": 1.81}, {"from": "H", "to": "A", "in which": "an atom of Al moves 2.21 Å", "top, eV": 1.44}, {"from": "A", "to": "C", "in which": "an atom of Al moves 1.55 Å and an atom of Al moves 1.53 Å", "top, eV": 1.13}, {"from": "C", "to": "B", "in which": "an atom of Al moves 1.27 Å and an atom of Al moves 1.26 Å", "top, eV": 1.39}]}, "notes_on_the_results": {"doubts": ["With the quicker settings r²SCAN also found a structure 0.39 eV under the lowest interstitial, in which the defect has come apart or disordered the host. It isn't counted."]}, "run_times": ["r²SCAN relaxation of the perfect supercell, in our DFT code (128 atoms): 61 s on 16 vCPUs (AMD EPYC).", "r²SCAN single points at the full cutoff, on the fine mesh with a search for lower electronic states, and on the coarse mesh, in our DFT code, 5 runs (128 to 129 atoms): 960 to 1,839 s each on 16 vCPUs (AMD EPYC, Intel Xeon).", "single points in PBEsol, RPBE, optB86b-vdW, in our DFT code, 2 runs (128 to 129 atoms): 77 to 507 s each on 8 vCPUs (AMD EPYC).", "relaxations of a reference crystal or molecule in each functional, in our DFT code, 10 runs (1 to 8 atoms): 6 to 107 s each on 8 vCPUs (AMD EPYC, Intel Xeon).", "a search for forms and paths with the learned potential PET-OMat-S 1.0, which only proposes structures, 2 runs (129 atoms): 1,668 to 2,808 s each on 8 vCPUs (AMD EPYC).", "a stretch of the search for the lowest path, which is many r²SCAN relaxations and elastic bands, in our DFT code, 4 runs (129 atoms): 2,594 to 2,940 s each on 16 vCPUs (AMD EPYC, Intel Xeon)."]}